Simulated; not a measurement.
{"property": "nucleation of a metal on a surface: a small cluster", "metal": "Co", "atoms": 3, "substrate": "bare Si₀.₅Ge₀.₅(100), with buckled dimers (p(2×2))", "series": ["Co clusters on bare Si₀.₅Ge₀.₅(100), with buckled dimers (p(2×2)), by the number of atoms", "Clusters of 3 atoms on bare Si₀.₅Ge₀.₅(100), with buckled dimers (p(2×2)), by the metal", "Clusters of 3 Co atoms, by the substrate"], "slab": "The slab was cut from the bulk crystal, with 7 atomic layers and an H-capped back. The lowest 2 layers and their H are held. Its cell has 72 atoms. The alloy is one random arrangement, with each layer half Ge and every dimer Si–Ge, whereas Ge gathers at a real face.", "method": "Plane-wave PAW DFT, with a dipole correction, a 2×2 k-mesh shifted off Γ and 0.03 eV of Gaussian smearing, from which the energies are extrapolated to none. r²SCAN+rVV10 (cutoff 510 eV) chose the structures. PBEsol (510 eV) and rev-vdW-DF2 (510 eV) relaxed those again wherever they give a value, with no wider search. All are on r²SCAN+rVV10's lattice. In the DFT code each final energy had a search for lower electronic states with collinear spins, which doesn't try every magnetic order. There is no spin–orbit, zero-point or thermal term, and no vibrations were calculated. The free atom is in each method's lowest state, which needn't be the real atom's.", "search": "The learned potentials PET-MAD-S v1.6.0 and PET-OMat-S v1.0.0 (with D3) and a third one relaxed 594 random, grown and altered starts, some of them as deep as the lone adatom, and any that split or came within 4.3 Å of its periodic image was dropped. r²SCAN+rVV10 at 450 eV on a 1×1 k-mesh shifted off Γ began to relax 15 of their low structures, and went on with 4, of which 3 had the full settings. A potential also chose some of the relaxations' steps, but every structure here ends on DFT's own forces (at most 0.06 eV/Å, or 0.08 in the other relaxed methods). The lone adatom was relaxed from a structure that another search had found.", "definitions": "On the learned potentials most of this metal's clusters break bonds of this surface, so flat and heaped ones aren't compared. The energies are of the lowest structure that was met by relaxing clusters onto the surface, and include any reaction, so the binding against free atoms is only a lower bound. A positive binding is a gain.", "known_errors": "This method missed our own marks against measurements. In r²SCAN+rVV10, dimers' binding on metals had a median error of 47% (0.09 eV; always guessing the measured median gives 34%), too strong in 6 of 14, with the right sign in 10 of 11 changes over 0.1 eV. Lone atoms' binding, nearly all on metals, had a median error of 26% (0.53 eV; always guessing the measured median gives 15%), too strong in 21 of 26, with the right sign in 48 of 62 changes over 0.1 eV. Whether the flat cluster of six is the lower gave the observed wetting in 50 of 59 pairs, and wrongly said 'wets' in 9 and 'does not wet' in 0, while guessing that metals alone are wetted gets 50. No nitride, silica or passivated face was among these. A search of twice the effort from another seed, on 5 random pairs of this sort, ended over 0.1 eV lower for 3 of 10 structures and as much higher for 1 (by at most 0.6 eV, or 4% of that one's binding against free atoms).", "doubts": ["Some of these results are doubtful; see the notes after them."], "energies_eV": {"binding per atom, against lone adatoms": {"r²SCAN+rVV10": -0.45, "PBEsol": -0.5, "rev-vdW-DF2": -0.49}, "energy per atom over the bulk metal": {"r²SCAN+rVV10": 0.58, "PBEsol": 0.15, "rev-vdW-DF2": 0.42}, "binding per atom, against free atoms": {"r²SCAN+rVV10": 4.31, "PBEsol": 5.67, "rev-vdW-DF2": 4.75}}, "agreement_on_the_sign": {"binding per atom, against lone adatoms": "all 3 methods agree"}, "structures_in_r²SCAN+rVV10": {"surface_cell_ang": [[11.07, 0.0], [0.0, 11.07]], "lowest": {"shape": "planar", "distances_between_neighbours_ang": [2.54, 2.64], "each_atom's_nearest_in_the_slab_ang": ["Si 2.29, Si 2.32, Si 2.33, Ge 2.40, Ge 2.42, Si 2.50", "Si 2.33, Si 2.40, Si 2.42, Si 2.48, Ge 2.49, Si 2.50", "Si 2.22, Si 2.23, Si 2.23, Si 2.30, Si 2.31, Ge 2.38"], "heights_over_the_clean_slab's_highest_atom_but_H_ang": [-2.25, -3.09, -0.96], "slab_bonds_parted": {"Si–Si": 1}, "largest_move_of_a_slab_atom_but_H_ang": 0.43, "bader_charge_e": -0.88, "atoms'_Hirshfeld_moments_muB": [0.9, 1.2, 0.5], "moment_of_the_cell_muB": 3.0, "highest_filled_and_lowest_empty_level_on_the_mesh_from_the_vacuum_eV": [-4.87, -4.53], "binding_within_the_cluster_lifted_off_and_frozen_eV": 3.15, "binding_of_that_frozen_cluster_to_the_slab_eV": 9.8, "distance_to_its_periodic_image_ang": 8.5, "atoms_from_its_middle_ang": ["Co 0.40 -1.18 -0.15", "Co -1.60 0.32 -0.99", "Co 1.21 0.85 1.14"], "nearest_slab_atoms_ang": ["Si 1.17 0.82 -1.07", "Si -0.43 2.05 0.20", "Si 3.37 1.31 1.43", "Si -0.06 -0.76 -2.36", "Si 2.72 -0.82 0.72", "Si -0.94 0.02 1.32", "Ge 1.48 2.97 2.19", "Ge -1.67 -2.16 -0.88", "Ge 0.00 -3.39 0.74", "Si -3.05 -0.79 0.69", "Si -2.83 2.16 -2.16", "Ge 1.01 -1.55 2.30", "Ge -1.51 0.72 -3.64", "Ge -4.26 0.73 -0.74", "Si -1.59 3.71 -0.91"]}}, "lone_adatom": {"binding_against_the_free_atom_eV": {"r²SCAN+rVV10": 4.76, "PBEsol": 6.17, "rev-vdW-DF2": 5.24}, "in_r²SCAN+rVV10": {"each_atom's_nearest_in_the_slab_ang": ["Si 2.21, Si 2.29, Si 2.30, Si 2.33, Ge 2.40, Ge 2.47"], "heights_over_the_clean_slab's_highest_atom_but_H_ang": [-2.41], "largest_move_of_a_slab_atom_but_H_ang": 0.26, "bader_charge_e": -0.41, "atoms'_Hirshfeld_moments_muB": [0.7], "moment_of_the_cell_muB": 1.0, "highest_filled_and_lowest_empty_level_on_the_mesh_from_the_vacuum_eV": [-5.07, -4.63]}}, "free_atom's_unpaired_electrons": {"r²SCAN+rVV10": 3.0, "PBEsol": 3.0, "rev-vdW-DF2": 3.0, "HSE06+D3(BJ)": 3.0}, "bulk_metal_cohesive_energy_eV": {"r²SCAN+rVV10": 4.89, "PBEsol": 5.82, "rev-vdW-DF2": 5.17}, "fcc_Co_over_the_hcp_that_is_the_reference_eV": {"r²SCAN+rVV10": -0.04, "PBEsol": 0.02, "rev-vdW-DF2": 0.02}, "clean_slab_in_r²SCAN+rVV10": {"band_edges_from_the_vacuum_on_a_2x2_mesh_through_Gamma_eV": [-5.27, -4.82]}, "other_runs": "Those of the lone adatom, the clean slab and the other references are in this pair's record of two atoms, and each smaller cluster's in its own.", "notes_on_the_results": {"doubts": ["The lone adatom lies 2.4 Å below the slab's highest atom but H, and so in the surface or a hollow of it.", "An atom of the lowest cluster of 2 lies 2.1 Å below the slab's highest atom but H, and so in the surface or a hollow of it.", "An atom of the lowest cluster lies 3.1 Å below the slab's highest atom but H, and so in the surface or a hollow of it.", "On the learned potentials, bonds of the slab parted under 78% of the clusters of four that were let down on it. Such structures are many, so a lower one may well have been missed, for the lone adatom too.", "The program questioned the state or energy of the lone adatom in HSE06+D3(BJ) (dispersion_reference_change), the lowest cluster of 2 in HSE06+D3(BJ) (dispersion_reference_change) and the clean slab in HSE06+D3(BJ) (dispersion_reference_change)."]}, "run_times": ["relaxations with a learned potential, and not DFT, 2 runs (75 atoms): 13 to 17 s each on one shared H100.", "search for a cluster's structures on the learned potential PET-MAD-S v1.6.0 (75 atoms): 873 s on 8 vCPUs (AMD EPYC).", "search for a cluster's structures on the learned potential PET-OMat-S v1.0.0 (75 atoms): 669 s on 8 vCPUs (AMD EPYC).", "r²SCAN+rVV10 points of a first look at a cluster, in the DFT code, 5 runs (75 atoms): 109 to 307 s each on 8 vCPUs (AMD EPYC, Intel Xeon).", "r²SCAN+rVV10 points of a first look at a cluster (first steps chosen on PET-OMat-S v1.0.0, corrected to them), in the DFT code, 2 runs (75 atoms): 181 to 414 s each on 8 vCPUs (AMD EPYC, Intel Xeon).", "r²SCAN+rVV10 points of a first look at a cluster (first steps chosen on PET-MAD-S v1.6.0, corrected to them), in the DFT code (75 atoms): 104 s on 8 vCPUs (AMD EPYC).", "r²SCAN+rVV10 points that relax a cluster (first steps chosen on PET-MAD-S v1.6.0, corrected to them), in the DFT code (75 atoms): 607 s on 8 vCPUs (Intel Xeon).", "r²SCAN+rVV10 points that relax a cluster (first steps chosen on PET-OMat-S v1.0.0, corrected to them), in the DFT code (75 atoms): 77 s on 8 vCPUs (AMD EPYC).", "r²SCAN+rVV10 points that relax a cluster, with the search for lower states (first steps chosen on PET-MAD-S v1.6.0, corrected to them), in the DFT code (75 atoms): 389 s on 16 vCPUs (AMD EPYC).", "r²SCAN+rVV10 points that relax a cluster, with the search for lower states (first steps chosen on PET-OMat-S v1.0.0, corrected to them), in the DFT code (75 atoms): 966 s on 16 vCPUs (Intel Xeon).", "search for a cluster's structures at the lone adatom's depth, on the learned potential PET-MAD-S v1.6.0, 2 runs (75 atoms): 75 to 81 s each on 16 vCPUs (AMD EPYC).", "search for a cluster's structures at the lone adatom's depth, on the learned potential PET-OMat-S v1.0.0, 2 runs (75 atoms): 73 to 78 s each on 16 vCPUs (AMD EPYC).", "r²SCAN+rVV10 points of a first look at a cluster (first steps chosen on PET-MAD-S v1.6.0, corrected to them), in the DFT code, 3 runs (75 atoms): 19 to 24 s each on one H100.", "r²SCAN+rVV10 points of a first look at a cluster (first steps chosen on PET-OMat-S v1.0.0, corrected to them), in the DFT code, 4 runs (75 atoms): 18 to 20 s each on one H100.", "r²SCAN+rVV10 points that relax a cluster (first steps chosen on PET-MAD-S v1.6.0, corrected to them), in the DFT code (75 atoms): 27 s on one H100.", "r²SCAN+rVV10 points that relax a cluster (first steps chosen on PET-OMat-S v1.0.0, corrected to them), in the DFT code (75 atoms): 29 s on one H100.", "r²SCAN+rVV10 points that relax a cluster, with the search for lower states (first steps chosen on PET-MAD-S v1.6.0, corrected to them), in the DFT code (75 atoms): 42 s on one H100.", "PBEsol points that relax a cluster, with the search for lower states (first steps chosen on PET-MAD-S v1.6.0, corrected to them), in the DFT code (75 atoms): 40 s on one H100.", "rev-vdW-DF2 points that relax a cluster, with the search for lower states (first steps chosen on PET-MAD-S v1.6.0, corrected to them), in the DFT code (75 atoms): 34 s on one H100.", "r²SCAN+rVV10 single points of a cluster lifted off its slab, with the search for lower states, in the DFT code (3 atoms): 27 s on one H100."]}